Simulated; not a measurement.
{"series": "The slip by [1 0 0] on (0 1 0) in C49 crystals", "what_changes": "the crystal", "about": "These values are gathered from the members' own records, and the series may have further members that aren't given here. A pair of members is compared in the methods that have both. The methods disagree on it if two put it in opposite orders, each by more than any stated margin, and it's otherwise too close to tell if one is within that margin. Signs are counted likewise. A percentage is null where the mean size is within the margin. Agreement between methods doesn't show that they're right.", "quantities": [{"quantity": "the highest energy on the straight path, in mJ/m²", "methods_and_checks": ["r²SCAN relaxed a member in the DFT code, with plane waves and PAW, and any other functional is a single point on that structure, scaled to its own volume but for HSE06 and TASK. The energy of slip hasn't been checked against measurements."], "members": [{"member": "TiSi2", "note": "r²SCAN gave atoms moments of up to 0.37 μB, though the host isn't a magnet. It tends to overstate metals' magnetism. The straight path has a cusp or a jump between two of its points, so its true top may lie between them.", "r2SCAN": 2128.0, "PBEsol": 2264.0, "RPBE": 1905.0, "LDA": 2381.0}, {"member": "ZrSi2", "note": "r²SCAN gave atoms moments of up to 0.18 μB, though the host isn't a magnet. It tends to overstate metals' magnetism.", "r2SCAN": 2224.0, "PBEsol": 2329.0, "RPBE": 2026.0, "LDA": 2434.0}, {"member": "HfSi2", "r2SCAN": 1918.0, "PBEsol": 1982.0, "RPBE": 1683.0, "LDA": 2111.0}], "agreement": {"margin": 5.0, "all methods": {"on_each_member's_sign": {"agree": 3, "disagree": 0}, "on_each_pair's_order": {"agree": 3, "disagree": 0}}, "PBEsol against r2SCAN": {"on_each_member's_sign": {"agree": 3, "disagree": 0}, "on_each_pair's_order": {"agree": 3, "disagree": 0}, "mean_difference": 102.0, "mean_absolute_difference_as_percent_of_the_mean_size": 4.9, "mean_absolute_difference_in_changes_between_members_as_percent_of_their_mean_size": 23.5}, "RPBE against r2SCAN": {"on_each_member's_sign": {"agree": 3, "disagree": 0}, "on_each_pair's_order": {"agree": 3, "disagree": 0}, "mean_difference": -219.0, "mean_absolute_difference_as_percent_of_the_mean_size": 10.5, "mean_absolute_difference_in_changes_between_members_as_percent_of_their_mean_size": 12.1}, "LDA against r2SCAN": {"on_each_member's_sign": {"agree": 3, "disagree": 0}, "on_each_pair's_order": {"agree": 3, "disagree": 0}, "mean_difference": 219.0, "mean_absolute_difference_as_percent_of_the_mean_size": 10.5, "mean_absolute_difference_in_changes_between_members_as_percent_of_their_mean_size": 19.6}}}]}